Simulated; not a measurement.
{"formula": "Fr2PtI6", "space_group": "Fm-3m", "property": "Bader charges", "method": {"name": "r²SCAN+rVV10, with Bader's analysis of the density", "program": "our DFT code", "known_error": "In our tests on over 100 crystals, our DFT code's and VASP's mean charges of an element differed by 0.01 e in the median, and by about 0.3 e at most, in perchlorates, where our DFT code's match a calculation with all the electrons."}, "notes": ["A Bader charge is not an oxidation state: in a salt it's usually smaller, and in an alloy it also counts how the atoms share the space.", "Our own script averages the atoms' charges, and gives any maximum of the density on a bond between two like atoms of a non-metal or metalloid to those atoms.", "The values leave out spin–orbit coupling.", "The remaining notes are on the crystal's structure and ground state.", "Nearly all the compounds of Fr from which the hull is built are copies of like elements' compounds, so a missing competing phase is likelier than usual.", "With spin–orbit coupling a gap in r²SCAN+rVV10 is usually too narrow, so it needn't be nearer the real one than the gap without."], "caution": "The crystal's structure or ground state is in some doubt; see the notes after the results.", "values": {"mean_charges_e": {"Fr": 0.82, "Pt": 0.16, "I": -0.3}, "mean_basin_volumes_Å3": {"Fr": 41.8, "Pt": 18.6, "I": 45.0}}, "structure": {"cell": {"a": 11.431}, "sites": [["Fr", "8c", 0.25, 0.25, 0.25], ["Pt", "4a", 0, 0, 0], ["I", "24e", 0.236, 0, 0]], "relaxed_in": "r²SCAN+rVV10", "starting_structure": "a guess, made by putting other elements into another crystal's structure, with its cell estimated from like compounds, by learned potentials and a fit to DFT's volumes"}, "ground_state": {"method": "r²SCAN+rVV10", "program": "our DFT code", "energy_above_hull_meV_per_atom": 0, "magnetic_order": "none"}, "notes_on_the_results": {"notes": ["The remaining notes are on the crystal's structure and ground state.", "In our tests on compounds of Rh, Ir, Pd, Pt or Au with oxygen or a halogen, so narrow a gap in r²SCAN+rVV10 was typically 45 to 65% narrower than HSE06's, which may itself be too wide."]}, "run_times": {"this_property": ["Our DFT code, r²SCAN+rVV10 single point with Bader charges (9 atoms, 5×5×5 k-mesh): 41 s on 4 vCPUs (Intel Xeon)."]}}